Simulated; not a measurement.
{"property": "local vibrational modes of a defect", "host": "bixbyite Y₂O₃", "formula": "Y2O3", "defect": "Al on a site of Y paired with an interstitial O", "symbol": "Al_Y–O_i", "charge": "-2", "space_group_of_the_host": "Ia-3", "series": ["Local modes of an interstitial O paired with another defect, in bixbyite Y₂O₃", "Local modes of Al_Y–O_i in bixbyite Y₂O₃, by charge", "Local modes of Al_Y–O_i(-2) across hosts"], "method": "Every value is calculated by DFT, and not measured, in the plane-wave PAW program VASP 6.6.1, and is in the meta-GGA r²SCAN unless it's under another method's name. The cell has 80 sites, on the lattice of r²SCAN in our DFT code, with one mean-value k-point, a cutoff of 500 eV and the PAW files Al, O_GW_new and Y_sv. Its charge has a uniform background, and its forces no correction for that. Each run began with a rough one in PBEsol, from neutral atoms, whose mismatch in charge can set off a BRMIX warning there. The form and spin that it starts from were the lowest at this charge in HSE06, in a search of many sites, shapes and spins in our DFT code, on an earlier build, in which this charge is stable for some Fermi levels. That leaves out states whose carrier spreads into the host's bands. Such a search misses a lower form in about 4% of cases. r²SCAN relaxed that start, and moved each light atom (Al#2 and O#1) by ±0.02 Å along three axes. The other force constants began as the perfect supercell's in r²SCAN, with guessed springs for new bonds. Those that a local mode needs were then calculated, by further moves along it, until at least 95% of it lay along calculated moves. That analysis is by our own code. To compare methods, the screened hybrid HSE06 and the GGAs PBEsol and RPBE were each set to relax the defect in that cell, and to move it there along the highest of those modes, up to three (only the highest of a degenerate set), allowing for a small change in their shape. All keep that one lattice. Each method's own would change its values. There is no dispersion term, spin–orbit coupling, temperature or zero-point expansion of the lattice.", "lab_check": "For modes of heavier atoms, r²SCAN passed a check against 45 measured lines in semiconductors, with none in an oxide. It found no mode for one. Its harmonic values of the rest were 2.0% off on average and 9% at worst, and its changes between defects in one host were 8% off, with the right sign in 269 of the 270 that were over 3%. HSE06 was about 2% off, and PBEsol and RPBE 3 to 4% too low. Over both H and heavier atoms, 45 isotope shifts were 4.6% off. Most of the measured lines were read in abstracts, reviews and tables, and no mode in a gap of the host's bands was among them.", "known_error": "In 95 defects in oxides, nitrides and other crystals with wide gaps, a cell of about twice this size changed local modes by 0.5% on average and 2.6% at most, but for one that relaxed otherwise. A 2×2×2 k-mesh changed those of about 120 defects by 0.2% on average and 3% at most. Harder PAW files at 950 eV changed 115 defects' modes by 0.5% on average and 7% at most. Moving every atom changed three defects' by at most 0.2%. A mode near a band's edge can count as local in one cell and not in another, and one can be missed if it's weakly localised, above all in a gap, or if it lies mostly on a displaced neighbour. Under 1,000 cm⁻¹ HSE06's values, which come from its forces, are now and then rough. ", "definitions": "A local mode here lies outside the perfect crystal's phonon bands (over 1% above their top, or in a gap and 2.5% clear of them), and has at least 30% of its kinetic energy on the light atoms and their neighbours. The defect's other atoms may have modes of their own, which are given apart, and only where they were calculated and lie over 2% above the bands. The point group is that of the atoms within about 3 Å of the defect, to 0.05 Å. Modes that it makes degenerate are given as one, at their mean, since the cell's shape and its k-points can split them, and can lower the point group too. Wavenumbers are harmonic unless they're called anharmonic, and are for each element's commonest isotope. Whether a mode shows in infrared absorption or Raman scattering isn't calculated. A light atom's force constants and own wavenumbers are with every other atom held, along its three principal axes, and aren't lines of a spectrum. Its quartiles are those of the wavenumbers among which its kinetic energy along that axis is shared once all atoms move. Inside the host's bands these are rough, since they rest mostly on the perfect crystal's force constants, and are no sharp lines. A small v is a vacancy.", "structure_in_r²SCAN": {"shape": "One O lies between the sites, with 1 Al at 1.75 Å, 3 Y at 2.21 to 2.22 Å and 6 O at 2.53 to 2.62 Å. One Al lies 0.95 Å from a 6-fold site of Y, with 4 O at 1.75 to 1.83 Å. Those two atoms are 1.75 Å apart.", "point_group": "C1", "atoms_Å": {"O#1": "0.000 0.000 0.000", "Al#2": "-1.073 1.075 -0.864", "O#3": "-0.322 2.583 -0.266", "O#4": "-0.360 0.670 -2.468", "O#5": "-2.503 0.390 0.041", "Y#6": "1.179 1.364 1.282", "Y#7": "1.192 -1.075 -1.537", "Y#8": "-1.236 -1.386 1.222", "O#9": "0.319 -2.531 -0.072", "O#10": "2.552 -0.033 -0.056", "O#11": "-0.293 0.124 2.601"}, "largest_force_left_eV/Å": 0.005}, "electrons_in_r²SCAN": {"net_spin_μB": 0, "least_gap_within_one_spin_at_the_k_point_eV": 4.69, "energies_of_other_net_spins_above_it_unrelaxed_eV": {"2 μB": 4.77}}, "top_of_the_host's_phonon_bands_in_r²SCAN": "619 cm⁻¹, from the force constants of a perfect cell of 160 sites. Those lack the long-range field of the longest longitudinal optical waves, which may lie higher, or in a gap. Without that field a gap among the optical bands can also close, and a mode in it then isn't listed.", "local_modes": [{"r²SCAN_wavenumber_cm⁻¹": 787, "degeneracy": 1, "lies": "27% above the host's phonon bands", "motion": "It's shared by O#1 and Al#2.", "shares_of_its_kinetic_energy": {"O#1": 0.68, "Al#2": 0.18, "O#4": 0.03, "O#3": 0.03, "O#5": 0.03}, "moves_for_a_longest_of_1": {"O#1": "0.62 -0.64 0.44", "Al#2": "-0.26 0.24 -0.19", "O#3": "0.07 0.19 0.06", "O#4": "0.07 -0.04 -0.20", "O#5": "-0.18 -0.05 0.07", "O#9": "0.01 0.16 0.00", "O#10": "-0.13 -0.03 0.00", "O#11": "0.03 -0.05 -0.08"}, "changes_of_bonds_with_those_moves": {"O#1–Al#2": 1.4, "Al#2–O#3": 0.18, "Al#2–O#4": 0.2, "Al#2–O#5": 0.18, "O#1–Y#6": -0.19, "O#1–Y#7": -0.35, "O#1–Y#8": -0.3, "O#1–O#5": 0.88, "O#1–O#9": -0.86, "O#1–O#10": -0.75, "O#1–O#4": 0.85, "O#1–O#3": 0.93, "O#1–O#11": -0.42}, "direction_of_O#1's_move": "9° from a ⟨111⟩ direction", "isotopes_in_r²SCAN": [{"change": "¹⁸O in place of ¹⁶O at O#1", "wavenumber_cm⁻¹": 757, "shift_cm⁻¹": -29.8}], "by_method_cm⁻¹": {"r²SCAN": 787, "HSE06": 789, "PBEsol": 756, "RPBE": 755}, "methods'_range_as_%_of_their_mean": 4.4}, {"r²SCAN_wavenumber_cm⁻¹": 715, "degeneracy": 1, "lies": "15% above the host's phonon bands", "motion": "It mainly stretches O#3–Al#2.", "shares_of_its_kinetic_energy": {"O#3": 0.61, "Al#2": 0.27}, "moves_for_a_longest_of_1": {"O#1": "-0.07 0.03 -0.01", "Al#2": "-0.16 -0.47 -0.12", "O#3": "0.31 0.91 0.28", "O#4": "0.01 0.04 0.03", "O#5": "0.10 0.07 -0.01", "O#9": "0.01 -0.10 0.03", "O#10": "0.06 0.03 0.02", "O#11": "0.01 0.05 0.04"}, "changes_of_bonds_with_those_moves": {"O#1–Al#2": -0.2, "Al#2–O#3": 1.5, "Al#2–O#4": -0.18, "Al#2–O#5": -0.35, "O#1–O#5": -0.16, "O#1–O#9": 0.14, "O#1–O#10": 0.12, "O#1–O#3": 0.79}, "direction_of_Al#2's_move": "23° from a ⟨100⟩ direction", "isotopes_in_r²SCAN": [{"change": "¹⁸O in place of ¹⁶O at O#3", "wavenumber_cm⁻¹": 691, "shift_cm⁻¹": -23.6}], "by_method_cm⁻¹": {"r²SCAN": 715, "HSE06": 712, "PBEsol": 680, "RPBE": 696}, "methods'_range_as_%_of_their_mean": 4.9}, {"r²SCAN_wavenumber_cm⁻¹": 707, "degeneracy": 1, "lies": "14% above the host's phonon bands", "motion": "It mainly stretches O#4–Al#2.", "shares_of_its_kinetic_energy": {"O#4": 0.48, "Al#2": 0.28, "O#5": 0.08}, "moves_for_a_longest_of_1": {"O#1": "-0.09 0.04 0.02", "Al#2": "-0.26 0.00 0.52", "O#3": "0.04 0.03 -0.03", "O#4": "0.29 -0.16 -0.94", "O#5": "0.37 0.06 -0.16", "O#10": "0.01 0.02 -0.05", "O#11": "0.00 0.04 0.08"}, "changes_of_bonds_with_those_moves": {"O#1–Al#2": -0.17, "Al#2–O#4": 1.56, "Al#2–O#5": -0.85, "O#1–O#5": -0.45, "O#1–O#10": 0.11, "O#1–O#4": 0.82}, "direction_of_Al#2's_move": "19° from a ⟨110⟩ direction", "isotopes_in_r²SCAN": [{"change": "¹⁸O in place of ¹⁶O at O#4", "wavenumber_cm⁻¹": 690, "shift_cm⁻¹": -16.4}], "by_method_cm⁻¹": {"r²SCAN": 707, "HSE06": 702, "PBEsol": 674, "RPBE": 691}, "methods'_range_as_%_of_their_mean": 4.7}, {"r²SCAN_wavenumber_cm⁻¹": 654, "degeneracy": 1, "lies": "6% above the host's phonon bands, but so near them that the longest longitudinal optical waves, which the cell lacks, may reach it", "shares_of_its_kinetic_energy": {"O#5": 0.37, "O#4": 0.15, "Al#2": 0.09, "O#10": 0.07, "O#9": 0.06, "O#3": 0.03}, "moves_for_a_longest_of_1": {"O#1": "-0.04 0.13 0.11", "Al#2": "0.37 -0.01 0.10", "O#3": "-0.01 0.24 0.10", "O#4": "0.08 -0.07 -0.62", "O#5": "-0.96 -0.10 0.28", "Y#6": "-0.03 -0.02 -0.04", "O#9": "0.04 -0.32 0.20", "O#10": "0.35 -0.04 0.23", "O#11": "-0.05 0.06 0.14"}, "changes_of_bonds_with_those_moves": {"O#1–Al#2": -0.33, "Al#2–O#4": 0.54, "Al#2–O#5": 1.16, "O#1–Y#6": -0.17, "O#1–Y#7": 0.13, "O#1–O#5": 0.87, "O#1–O#9": 0.46, "O#1–O#10": 0.39, "O#1–O#4": 0.63, "O#1–O#3": 0.11}, "isotopes_in_r²SCAN": [{"change": "¹⁸O in place of ¹⁶O at O#5", "wavenumber_cm⁻¹": 646, "shift_cm⁻¹": -8.3}]}, {"r²SCAN_wavenumber_cm⁻¹": 641, "degeneracy": 1, "lies": "4% above the host's phonon bands, but so near them that the longest longitudinal optical waves, which the cell lacks, may reach it", "shares_of_its_kinetic_energy": {"O#1": 0.24, "O#9": 0.13, "O#11": 0.12, "O#10": 0.1, "O#5": 0.09}, "moves_for_a_longest_of_1": {"O#1": "0.54 -0.01 -0.84", "Al#2": "0.13 -0.09 0.09", "O#3": "0.07 0.16 -0.08", "O#4": "0.05 -0.04 0.16", "O#5": "-0.61 0.05 0.04", "Y#7": "-0.02 -0.01 0.08", "O#9": "0.03 0.49 -0.55", "O#10": "-0.48 0.03 -0.43", "O#11": "-0.06 0.39 0.60"}, "changes_of_bonds_with_those_moves": {"O#1–Al#2": -0.26, "Al#2–O#3": 0.13, "Al#2–O#4": -0.11, "Al#2–O#5": 0.51, "O#1–Y#6": 0.21, "O#1–Y#7": -0.94, "O#1–Y#8": 0.79, "O#1–O#5": 1.16, "O#1–O#9": -0.57, "O#1–O#10": -1.03, "O#1–O#4": -0.9, "O#1–O#3": 0.15, "O#1–O#11": 1.52}, "direction_of_O#1's_move": "12° from a ⟨110⟩ direction", "isotopes_in_r²SCAN": [{"change": "¹⁸O in place of ¹⁶O at O#1", "wavenumber_cm⁻¹": 635, "shift_cm⁻¹": -6.2}]}], "light_atoms_in_r²SCAN": [{"atom": "Al#2", "neighbours_Å": {"O#1": 1.747, "O#3": 1.788, "O#4": 1.801, "O#5": 1.826}, "principal_axes": [{"axis": "-0.11 -0.83 0.54", "force_constant_eV/Å²": 25.3, "own_wavenumber_cm⁻¹": 505, "quartiles_cm⁻¹": [290, 450, 710]}, {"axis": "-0.40 0.54 0.74", "force_constant_eV/Å²": 24.7, "own_wavenumber_cm⁻¹": 499, "quartiles_cm⁻¹": [320, 430, 710]}, {"axis": "0.91 0.14 0.39", "force_constant_eV/Å²": 23.0, "own_wavenumber_cm⁻¹": 482, "quartiles_cm⁻¹": [290, 410, 620]}]}, {"atom": "O#1", "neighbours_Å": {"Al#2": 1.747, "Y#6": 2.212, "Y#7": 2.222, "Y#8": 2.223, "O#5": 2.534, "O#9": 2.552, "O#10": 2.553, "O#4": 2.583, "O#3": 2.616, "O#11": 2.62}, "principal_axes": [{"axis": "-0.62 0.66 -0.43", "force_constant_eV/Å²": 27.2, "own_wavenumber_cm⁻¹": 680, "quartiles_cm⁻¹": [470, 790, 790]}, {"axis": "0.61 0.07 -0.79", "force_constant_eV/Å²": 15.6, "own_wavenumber_cm⁻¹": 516, "quartiles_cm⁻¹": [380, 540, 630]}, {"axis": "0.49 0.75 0.45", "force_constant_eV/Å²": 13.7, "own_wavenumber_cm⁻¹": 483, "quartiles_cm⁻¹": [330, 530, 590]}]}], "bonds_by_method_Å": {"mean from Al#2 to O#1, O#3 and O#4": {"r²SCAN": 1.779, "HSE06": 1.778, "PBEsol": 1.793, "RPBE": 1.792}, "O#1–Al#2": {"r²SCAN": 1.747, "HSE06": 1.745, "PBEsol": 1.76, "RPBE": 1.766}}, "host_crystal": {"primitive_cell_Å": ["5.3045 5.3045 5.3045", "5.3045 -5.3045 -5.3045", "-5.3045 5.3045 -5.3045"], "supercell_matrices": {"80 sites": [[1, 0, 1], [0, 1, 1], [-1, -1, 0]]}}, "run_times": ["r²SCAN relaxation, force constants and local modes, in VASP, in the small cell (81 atoms): 6,263 s on 16 vCPUs (Intel Xeon).", "HSE06 relaxation and displacements, in VASP, in the small cell (81 atoms): 5,604 s on 32 vCPUs (AMD EPYC).", "PBEsol relaxation and displacements, in VASP, in the small cell (81 atoms): 828 s on 16 vCPUs (AMD EPYC).", "RPBE relaxation and displacements, in VASP, in the small cell (81 atoms): 980 s on 16 vCPUs (Intel Xeon).", "r²SCAN single point at another spin, in VASP, in the small cell (81 atoms): 419 s on 16 vCPUs (Intel Xeon)."]}